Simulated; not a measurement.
{"property": "local vibrational modes of a defect", "host": "β-Si₃N₄", "formula": "Si3N4", "defect": "Ti on a site of Si paired with an interstitial H", "symbol": "Ti_Si–H_i", "charge": "0", "space_group_of_the_host": "P6_3/m", "series": ["Local modes of an interstitial H paired with another defect, in β-Si₃N₄", "Local modes of Ti_Si–H_i in β-Si₃N₄, by charge", "Local modes of Ti_Si–H_i(0) across hosts"], "method": "Every value is calculated by DFT, and not measured, in the plane-wave PAW program VASP 6.6.1, and is in the meta-GGA r²SCAN unless it's under another method's name. The cell has 84 sites, on the lattice of r²SCAN in our DFT code, with one mean-value k-point, a cutoff of 500 eV and the PAW files H_GW, N_GW_new, Si and Ti_sv_GW. Each run began with a rough one in PBEsol. The form and spin that it starts from were the lowest at this charge in HSE06, in a search of many sites, shapes and spins in our DFT code, on an earlier build, in which this charge is stable for some Fermi levels. That leaves out states whose carrier spreads into the host's bands. Such a search misses a lower form in about 4% of cases. r²SCAN relaxed that start, and moved the light atom (H#1) by ±0.02 Å along three axes. The other force constants began as the perfect supercell's in r²SCAN, with guessed springs for new bonds. Those that a local mode needs were then calculated, by further moves along it, until at least 95% of it lay along calculated moves. That analysis is by our own code. To compare methods, the screened hybrid HSE06 and the GGAs PBEsol and RPBE were each set to relax the defect in that cell, and to move it there along the highest of those modes, up to three (only the highest of a degenerate set), allowing for a small change in their shape. All keep that one lattice. Each method's own would change its values. A stretch's anharmonic levels solve Schrödinger's equation on r²SCAN's curve along that mode alone. That leaves out its coupling to bends, rotation and the neighbours' own motion, which matters most for H between two atoms or in a strong hydrogen bond. There is no dispersion term, spin–orbit coupling, temperature or zero-point expansion of the lattice.", "lab_check": "For modes of H, r²SCAN passed a check against 43 measured lines, mostly stretches, in Si, Ge, III–V and II–VI compounds and oxides. Taking the anharmonic fundamental where one is given, it was 3.3% off on average and 12% at worst, and its changes between defects in one host were 15% off, with the right sign in all 61 that were over 3%. Ten of those stretches have only a harmonic value, which was 5% too high on average. With the same anharmonic shifts, HSE06 was about 4% off (mostly too high), PBEsol 6% (mostly too low) and RPBE 3%. Over both H and heavier atoms, 45 isotope shifts were 4.6% off. Most of the measured lines were read in abstracts, reviews and tables, and no mode in a gap of the host's bands was among them.", "known_error": "In 95 defects in oxides, nitrides and other crystals with wide gaps, a cell of about twice this size changed local modes by 0.5% on average and 2.6% at most, but for one that relaxed otherwise. A 2×2×2 k-mesh changed those of about 120 defects by 0.2% on average and 3% at most. Harder PAW files at 950 eV changed 115 defects' modes by 0.5% on average and 7% at most. Moving every atom changed three defects' by at most 0.2%. A mode near a band's edge can count as local in one cell and not in another, and one can be missed if it's weakly localised, above all in a gap, or if it lies mostly on a displaced neighbour. Under 1,000 cm⁻¹ HSE06's values, which come from its forces, are now and then rough. ", "definitions": "A local mode here lies outside the perfect crystal's phonon bands (over 1% above their top, or in a gap and 2.5% clear of them), and has at least 30% of its kinetic energy on the light atoms and their neighbours. The defect's other atoms may have modes of their own, which are given apart, and only where they were calculated and lie over 2% above the bands. The point group is that of the atoms within about 3 Å of the defect, to 0.05 Å. Modes that it makes degenerate are given as one, at their mean, since the cell's shape and its k-points can split them, and can lower the point group too. Wavenumbers are harmonic unless they're called anharmonic, and are for each element's commonest isotope. Whether a mode shows in infrared absorption or Raman scattering isn't calculated. A light atom's force constants and own wavenumbers are with every other atom held, along its three principal axes, and aren't lines of a spectrum. Its quartiles are those of the wavenumbers among which its kinetic energy along that axis is shared once all atoms move. Inside the host's bands these are rough, since they rest mostly on the perfect crystal's force constants, and are no sharp lines. A small v is a vacancy.", "notes": ["In the search this charge was not stable in r²SCAN, so it may not occur in equilibrium.", "PBEsol has no value for a mode that may mix strongly with others in that method, or that it found unstable."], "structure_in_r²SCAN": {"shape": "One Ti lies 0.42 Å from a 4-fold site of Si, with 5 N at 1.91 to 2.54 Å and 1 H at 2.29 Å. One H lies between the sites, with 1 N at 1.03 Å. Those two atoms are 2.29 Å apart.", "point_group": "Cs", "atoms_Å": {"H#1": "0.000 0.000 0.000", "N#2": "0.410 -0.945 0.002", "Ti#3": "2.288 0.180 -0.004", "Si#4": "-0.280 -1.605 -1.502", "Si#5": "-0.287 -1.602 1.503"}, "largest_force_left_eV/Å": 0.006}, "electrons_in_r²SCAN": {"net_spin_μB": 1, "moments_in_the_atoms'_spheres_μB": {"Ti#3": 0.74}, "least_gap_within_one_spin_at_the_k_point_eV": 1.22, "energies_of_other_net_spins_above_it_unrelaxed_eV": {"3 μB": 4.15}}, "top_of_the_host's_phonon_bands_in_r²SCAN": "1121 cm⁻¹, from the force constants of a perfect cell of 168 sites. Those lack the long-range field of the longest longitudinal optical waves, which may lie higher, or in a gap. Without that field a gap among the optical bands can also close, and a mode in it then isn't listed.", "local_modes": [{"r²SCAN_wavenumber_cm⁻¹": 3307, "degeneracy": 1, "lies": "195% above the host's phonon bands", "motion": "It mainly stretches N#2–H#1.", "shares_of_its_kinetic_energy": {"H#1": 0.94, "N#2": 0.06}, "moves_for_a_longest_of_1": {"H#1": "-0.40 0.92 0.00", "N#2": "0.03 -0.06 0.00"}, "changes_of_bonds_with_those_moves": {"H#1–N#2": 1.07, "H#1–Ti#3": 0.32}, "direction_of_H#1's_move": "90° from the c axis", "isotopes_in_r²SCAN": [{"change": "D in place of H at H#1", "wavenumber_cm⁻¹": 2412, "shift_cm⁻¹": -894.7, "ratio_of_H's_to_D's": 1.371}, {"change": "¹⁵N in place of ¹⁴N at N#2", "wavenumber_cm⁻¹": 3300, "shift_cm⁻¹": -6.8}], "anharmonic_in_r²SCAN": {"fundamental_cm⁻¹": 3161, "change_from_the_harmonic_%": -4.4, "first_overtone_cm⁻¹": 6174, "fundamental_with_D_cm⁻¹": 2335, "ratio_of_H's_to_D's": 1.354, "change_in_N#2–H#1_in_Å_and_energy_in_eV": ["-0.265 2.534", "-0.133 0.448", "0.000 0.000", "0.133 0.253", "0.265 0.784", "0.398 1.389"]}, "by_method_cm⁻¹": {"r²SCAN": 3307, "HSE06": 3361, "PBEsol": 3201, "RPBE": 3267}, "methods'_range_as_%_of_their_mean": 4.9}, {"r²SCAN_wavenumber_cm⁻¹": 1141, "degeneracy": 1, "lies": "2% above the host's phonon bands, but so near them that the longest longitudinal optical waves, which the cell lacks, may reach it", "motion": "H#1 moves across its bond to N#2: a bend, or wag.", "shares_of_its_kinetic_energy": {"H#1": 0.68, "N#2": 0.14, "Si#5": 0.02}, "moves_for_a_longest_of_1": {"H#1": "-0.02 -0.01 1.00", "N#2": "0.00 0.00 -0.12"}, "direction_of_H#1's_move": "1° from the c axis", "isotopes_in_r²SCAN": [{"change": "D in place of H at H#1", "no_value": "It then mixes with other modes, or no longer counts as local."}, {"change": "¹⁵N in place of ¹⁴N at N#2", "wavenumber_cm⁻¹": 1136, "shift_cm⁻¹": -5.1}], "by_method_cm⁻¹": {"r²SCAN": 1141, "HSE06": 1164, "RPBE": 1118}, "methods'_range_as_%_of_their_mean": 4.1}, {"r²SCAN_wavenumber_cm⁻¹": 789, "degeneracy": 1, "lies": "in the gap between the host's phonon bands, from 735 to 854 cm⁻¹", "motion": "It's mostly a motion of other atoms, with under a tenth of its kinetic energy on H#1.", "shares_of_its_kinetic_energy": {"N#2": 0.51, "Si#4": 0.13, "Si#5": 0.12, "H#1": 0.1}, "moves_for_a_longest_of_1": {"H#1": "0.00 0.00 1.00", "N#2": "0.00 0.01 0.62", "Si#4": "-0.07 -0.08 -0.20", "Si#5": "0.06 0.07 -0.19"}, "isotopes_in_r²SCAN": [{"change": "D in place of H at H#1", "no_value": "It then mixes with other modes, or no longer counts as local."}, {"change": "¹⁵N in place of ¹⁴N at N#2", "wavenumber_cm⁻¹": 776, "shift_cm⁻¹": -13.2}], "by_method_cm⁻¹": {"r²SCAN": 789, "HSE06": 793, "PBEsol": 778, "RPBE": 787}, "methods'_range_as_%_of_their_mean": 1.9}], "light_atoms_in_r²SCAN": [{"atom": "H#1", "neighbours_Å": {"N#2": 1.03, "Ti#3": 2.295}, "angle_between_them_°": 71, "principal_axes": [{"axis": "-0.39 0.92 0.00", "force_constant_eV/Å²": 38.0, "own_wavenumber_cm⁻¹": 3204, "quartiles_cm⁻¹": [3310, 3310, 3310]}, {"axis": "0.00 0.00 1.00", "force_constant_eV/Å²": 4.2, "own_wavenumber_cm⁻¹": 1064, "quartiles_cm⁻¹": [1070, 1140, 1140]}, {"axis": "0.92 0.39 0.00", "force_constant_eV/Å²": 3.48, "own_wavenumber_cm⁻¹": 968, "quartiles_cm⁻¹": [960, 990, 1030]}], "harmonic_zero_point_energy_saved_by_D_meV": 92}], "bonds_by_method_Å": {"H#1–N#2": {"r²SCAN": 1.03, "HSE06": 1.028, "PBEsol": 1.043, "RPBE": 1.035}}, "host_crystal": {"primitive_cell_Å": ["0.0000 0.0000 -2.9061", "3.8027 -6.5865 0.0000", "-7.6055 0.0000 0.0000"], "supercell_matrices": {"84 sites": [[2, 1, 0], [2, -1, -1], [-2, 0, -1]]}}, "run_times": ["r²SCAN relaxation, force constants and local modes, in VASP, in the small cell (85 atoms): 2,359 s on 16 vCPUs (Intel Xeon).", "HSE06 relaxation and displacements, in VASP, in the small cell (85 atoms): 5,208 s on 32 vCPUs (Intel Xeon).", "PBEsol relaxation and displacements, in VASP, in the small cell (85 atoms): 961 s on 16 vCPUs (AMD EPYC).", "RPBE relaxation and displacements, in VASP, in the small cell (85 atoms): 760 s on 16 vCPUs (AMD EPYC).", "r²SCAN single point at another spin, in VASP, in the small cell (85 atoms): 178 s on 16 vCPUs (AMD EPYC)."]}